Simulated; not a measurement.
{"formula": "Sr6Ta2O11", "space_group": "P1", "property": "band gap", "method": {"name": "HSE06, without phonons or spin–orbit coupling, but for the values that name the coupling", "program": "dft"}, "notes": ["The change that spin–orbit coupling makes to the gap is from HSE06 made self-consistent with it.", "Coordinates of k are in the reciprocal axes of the conventional cell."], "structure": {"cell": {"a": 5.954, "b": 5.966, "c": 19.298, "alpha": 81.73, "beta": 82.44, "gamma": 60.07}, "sites": [["Sr", "1a", 0, 0, 0], ["Sr", "1a", 0.0256, 0.0806, 0.8167], ["Sr", "1a", 0.1771, 0.2619, 0.4031], ["Sr", "1a", 0.227, 0.3584, 0.2198], ["Sr", "1a", 0.3083, 0.3153, 0.031], ["Sr", "1a", 0.3883, 0.4431, 0.6894], ["Sr", "1a", 0.4731, 0.588, 0.5004], ["Sr", "1a", 0.5251, 0.634, 0.318], ["Sr", "1a", 0.6629, 0.7177, 0.9021], ["Sr", "1a", 0.6915, 0.7953, 0.7196], ["Sr", "1a", 0.8275, 0.8898, 0.53], ["Sr", "1a", 0.8763, 0.0434, 0.1891], ["Ta", "1a", 0.0281, 0.2448, 0.6099], ["Ta", "1a", 0.3413, 0.3997, 0.8602], ["Ta", "1a", 0.6735, 0.6795, 0.1099], ["Ta", "1a", 0.8482, 0.9567, 0.3596], ["O", "1a", 0.004, 0.6796, 0.1099], ["O", "1a", 0.0535, 0.5185, 0.796], ["O", "1a", 0.0815, 0.0699, 0.2971], ["O", "1a", 0.0965, 0.6712, 0.9241], ["O", "1a", 0.1481, 0.7036, 0.4169], ["O", "1a", 0.1602, 0.061, 0.5296], ["O", "1a", 0.1858, 0.4721, 0.5815], ["O", "1a", 0.2167, 0.1076, 0.6906], ["O", "1a", 0.2324, 0.1551, 0.9129], ["O", "1a", 0.4445, 0.6447, 0.8031], ["O", "1a", 0.4839, 0.8052, 0.0295], ["O", "1a", 0.5164, 0.0378, 0.1381], ["O", "1a", 0.5402, 0.5542, 0.1903], ["O", "1a", 0.5434, 0.2004, 0.3057], ["O", "1a", 0.5893, 0.1205, 0.7991], ["O", "1a", 0.6265, 0.2902, 0.925], ["O", "1a", 0.6256, 0.8415, 0.4226], ["O", "1a", 0.6985, 0.5753, 0.6103], ["O", "1a", 0.7523, 0.239, 0.4221], ["O", "1a", 0.8009, 0.0872, 0.6374], ["O", "1a", 0.8986, 0.3212, 0.0817], ["O", "1a", 0.9287, 0.6892, 0.2947]], "relaxed_in": "r²SCAN", "starting_structure": "a guess, made by putting other elements into another crystal's structure, and relaxing or resizing it with learned potentials"}, "values": {"band_gap_eV": 5.23, "gap_type": "indirect", "valence_top_at": "zone-boundary point k = (0, 0.5, 0.5)", "conduction_bottom_at": "Γ", "least_direct_gap_eV": 5.3, "least_direct_gap_at": "Γ", "band_gap_with_spin_orbit_eV": 5.23, "least_direct_gap_with_spin_orbit_eV": 5.3}, "ground_state": {"method": "r²SCAN", "program": "dft", "energy_above_hull_meV_per_atom": 0, "band_gap_eV": 4.28, "band_gap_with_spin_orbit_eV": 4.28, "magnetic_order": "none"}, "notes_on_the_results": {"on_the_method": {"known_error": "In our tests on 35 oxides of early transition metals to which it gave over 4 eV, HSE06's gap was always wider than the measured one, mostly an edge of absorption, by 1.0 eV on average."}}, "run_times": {"this_property": ["HSE06 single point with band energies (38 atoms, 16 k-points, bands at 3 k-points): 2.5 min on 32 vCPUs (Intel Xeon).", "HSE06 single point with band energies (38 atoms, 9 k-points, bands at 1 k-point): 51 s on 16 vCPUs (AMD EPYC).", "HSE06+SOC single point with band energies (38 atoms, 9 k-points, bands at 1 k-point): 13 min on 8 vCPUs (AMD EPYC).", "Together these used 3.3 vCPU-hours."]}}